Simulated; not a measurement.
{"formula": "AcGa", "space_group": "Cmcm", "property": "plasma frequency and Fermi velocity", "method": {"name": "r²SCAN", "program": "The DFT code and BoltzTraP2 26.3.1", "known_error": "In our tests on 28 metals, its plasma frequencies missed the measured ones by 13% in the median and were mostly too high, most of all in the magnets Fe and FeSn, at 1.7 and 2.6 times the measured."}, "notes": ["BoltzTraP2 interpolated the bands from 696 irreducible k-points. The sums over the Fermi surface are at 300 K, without spin–orbit coupling. The plasma frequency is Drude's, unscreened. All electrons are taken to have one mean free path λ, which isn't calculated. Correlations that make electrons heavier are left out."], "structure": {"cell": {"a": 4.781, "b": 11.926, "c": 4.352}, "sites": [["Ac", "4c", 0, 0.1394, 0.25], ["Ga", "4c", 0, 0.435, 0.25]], "relaxed_in": "r²SCAN", "starting_structure": "a guess, made by putting other elements into another crystal's structure, and relaxing or resizing it with learned potentials"}, "values": {"plasma_frequency_eV": 2.4, "rms_fermi_velocity_1e5_m_per_s": 3.56, "resistivity_times_mean_free_path_1e-16_ohm_m2": 35.5, "lowest_plasma_frequency_eV": 2.22, "highest_plasma_frequency_eV": 2.66, "resistivity_times_mean_free_path_along_best_axis_1e-16_ohm_m2": 27.4, "resistivity_times_mean_free_path_along_worst_axis_1e-16_ohm_m2": 44.2}, "ground_state": {"method": "r²SCAN", "program": "dft", "energy_above_hull_meV_per_atom": 0, "magnetic_order": "none"}, "notes_on_the_results": {"notes": ["The plasma frequency is 2.66 eV along c, 2.30 along a and 2.22 along b, with a root mean square of 2.40. On their own k-mesh, these sums have 0.54 states per eV and atom at the Fermi level.", "The resistivity times λ is 27.4 × 10⁻¹⁶ Ω m² along c, 39.3 along a and 44.2 along b, with a harmonic mean of 35.5."]}, "run_times": {"this_property": ["r²SCAN single point with band energies, 4 runs (4 atoms, 420 k-points): from 23 s (bands at 106 k-points) to 41 s (bands at 320 k-points) on 4 vCPUs (Intel Xeon), summing to 2.3 min.", "r²SCAN single point with band energies (4 atoms, 420 k-points, bands at 696 k-points): 18 s on 16 vCPUs (Intel Xeon).", "BoltzTraP2, band interpolation and Boltzmann transport, 3 runs (4 atoms, 4 bands): from 4 s (106 irreducible k-points) to 6 s (696 irreducible k-points) on 4 vCPUs (AMD EPYC), summing to 14 s.", "Together these used 15 vCPU-minutes."]}}